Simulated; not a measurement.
{"formula": "Ba3Be2O5", "space_group": "P2_1/c", "property": "orbital make-up of the electronic states", "method": {"name": "r²SCAN, with Löwdin's projections of the states", "program": "our DFT code", "known_error": "In our tests on 61 crystals, our DFT code and VASP agreed within 0.05 eV on a centre and 1 point on a share nine times in ten, but another choice of orbitals often changes a share by 10 to 60% of itself, and typically moves a centre by 0.1 eV, or by 0.3 for an early metal's d and 0.7 for a metal's p."}, "notes": ["Our DFT code projects the states on free atoms' orbitals, made orthogonal by Löwdin's method, and our own script averages over energy, so counts and shares are approximate.", "A shell's centre is the mean energy of the middle 80% of its filled states, over all its element's atoms, and its marks are the means around their 10% and 90% points. Its count includes its share of the bonds, so a formally empty shell has one too.", "What a shell has below the lowest energy that is counted, as in the 2s bands of N, O and F, is left out, so its count can be short.", "Energies are from the valence-band top, and states are counted down to −12 eV, or −17 for Ba 5p. A shell may have gaps between its marks, so its centre is a mean and needn't be a level. Weight in a distant band can pull a mark far out, and the centre too.", "The shares of the highest filled and the lowest empty state are means over any states that are degenerate with them. Those within 0.3 eV can differ, since a flatter band nearby can outweigh that state.", "The rest of the states lies in shells that aren't named, such as most elements' outer s, or in no orbital, as between the atoms. At the lowest empty state it is so large that the named shells are a poor description. Most metals' empty p shells aren't projected on, so their neighbours' counts and shares take in part of that weight.", "The empty d shell of Ba is projected on for the shares, and not for the counts.", "The d shell of Ba is wide enough to take in part of the neighbours' states, so its weight in the filled states can be too high.", "These states are calculated without spin–orbit coupling, which would split Ba 5p.", "The remaining notes are on the crystal's structure and ground state.", "The gap in r²SCAN is typically 20 to 30% too narrow, by our tests."], "values": {"filled_shells": {"Ba 5p": {"electrons_per_atom": 5.9, "centre_eV": -10.58, "lower_mark_eV": -11.1, "upper_mark_eV": -9.5}, "O 2p": {"electrons_per_atom": 5.3, "centre_eV": -1.36, "lower_mark_eV": -3.3, "upper_mark_eV": -0.3}}, "shares_within_0.3_eV_of_the_valence_band_top_percent": {"O 2p": 89, "Ba 5d": 5, "the rest": 5}, "shares_within_0.3_eV_of_the_conduction_band_bottom_percent": {"Ba 5d": 56, "O 2p": 7, "the rest": 37}, "shares_of_the_highest_filled_state_percent": {"O 2p": 92, "Ba 5d": 2, "the rest": 6}, "shares_of_the_lowest_empty_state_percent": {"Ba 5d": 42, "O 2p": 4, "the rest": 54}}, "structure": {"cell": {"a": 3.981, "b": 10.152, "c": 8.36, "beta": 101.15}, "sites": [["Ba", "2a", 0, 0, 0], ["Ba", "4e", 0.4845, 0.1806, 0.6354], ["Be", "4e", 0.1481, 0.6016, 0.1356], ["O", "2c", 0, 0, 0.5], ["O", "4e", 0.0756, 0.7488, 0.0921], ["O", "4e", 0.4064, 0.5561, 0.2876]], "relaxed_in": "r²SCAN", "starting_structure": "a guess, made by putting other elements into another crystal's structure, and relaxing or resizing it with learned potentials"}, "ground_state": {"method": "r²SCAN", "program": "our DFT code", "energy_above_hull_meV_per_atom": 10, "magnetic_order": "none"}, "notes_on_the_results": {"notes": ["The highest energy at which Ba 5p holds most of the states is −10.06 eV, and the next band begins 5.70 eV above that."]}, "run_times": {"this_property": ["Our DFT code, r²SCAN single point with density of states, 2 runs (20 atoms, 63 k-points, 588-point k-mesh for the density of states): 41 to 47 s each on 16 vCPUs (AMD EPYC).", "Of these, the runs added for the analysis of the shells (methods run: r²SCAN) used 13 vCPU-minutes.", "Of these, the runs added for the analysis of the band edges (methods run: r²SCAN) used 11 vCPU-minutes.", "A calculation may also rest on runs that weren't added for it."]}}